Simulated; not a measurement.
{"title": "Ordered monolayers of R–PO(OH)₂ (R = ethyl) on bare Ag(111)", "method": "Plane-wave PAW DFT in VASP 6.6.1, at 0 K with no vibrations. rev-vdW-DF2 relaxed the structures, and r²SCAN+rVV10, optB88-vdW and BEEF-vdW are single points on those. The three vdW-DFs use VASP's recommended PAW datasets at 500 eV, and r²SCAN+rVV10 harder ones at 600 eV. The single points have real-space projectors, a dipole correction and on a metal a finer mesh of k-points than the relaxations. Smearing is Gaussian, of 0.15 eV on a metal and otherwise 0.03, and energies are extrapolated to none. At each density, rigid molecules with extended chains were packed from random starts, the learned potential PET-MAD-S with D3 relaxed and varied the best of those, and DFT relaxed the lowest few. The free molecule is the lowest of up to four conformers, with its chain extended. A second search on the potential began from the lowest arrangements of the heads and their protons that it had found with ethyl tails.", "known_errors": "This kind of calculation missed our marks against measured monolayers, each of which was compared at its measured density, or else at the one with the lowest energy per molecule. For 33 layers the change of work function was off by 0.5 to 0.6 eV (69 to 87%, by the functional), mostly too negative, which is about as poor as guessing one value. Only 8 of those were measured from a clean face, and there rev-vdW-DF2 was off by 0.4 eV (56%). The tilts of 22 were off by 23° (109%), mostly too large. The thicknesses of 13 were off by 18%, and the densities of 18 by 19%, both mostly too small. The energies are unchecked. A second, harder search of 55 random layers found a packing over 0.1 eV lower for 3 of them, by up to 0.3 eV (16%). It moved their changes of work function, which depend strongly on the packing, by about 0.14 eV (12%) on average, and by up to 1.6 eV. Finer k-points moved 16 layers' energies by at most 0.02 eV (0.3% on average). The layer is a perfect crystal with at most three molecules in its cell, on a flat face. So small a cell can space the heads unevenly, which overstates a layer's crowding. A real layer has disordered chains, domains and pinholes, and may rebuild the face, as thiolates do on Cu, Ag and Au by binding adatoms. The search started from the stated form of the head, with acidic protons free to move, so another form may be lower. No barrier to forming the layer, or to its falling apart, was calculated. The energies leave out the entropy that a gas loses on binding, and any solvent, so they don't by themselves say which density forms. ", "face": {"name": "bare Ag(111)", "made": "The slab was cut from the bulk crystal, with 4 atomic layers. The lowest 2 are held at the bulk's places. It keeps the lattice constants of r²SCAN+rVV10, and was relaxed again in each layer's own cell."}, "molecule": {"formula": "C₂H₇O₃P", "smiles": "OP(=O)(O)CC", "R": "ethyl"}, "equation": "R–PO(OH)₂ → RPO₃H* + ½ H₂", "notation": "* marks what is on the face, and a negative energy is downhill from the clean face and the gas. A tilt is from the face's normal, and the thickness runs from the clean face's highest atom to each molecule's highest, both other than H, and is averaged over the cell's molecules. The change of work function is that of the vacuum level over the face, against that under the slab.", "layers": [{"molecules_per_nm²": 4.63, "area_per_molecule_Å²": 21.6, "molecules_in_the_cell": 1, "k_points": "10×10", "energy_of_the_equation_per_molecule_eV": {"rev-vdW-DF2": -1.13, "r²SCAN+rVV10": -1.43, "optB88-vdW": -1.36, "BEEF-vdW": -0.69}, "energy_per_area_in_rev-vdW-DF2_eV_per_nm²": -5.2, "change_of_work_function_eV": {"rev-vdW-DF2": -0.87, "r²SCAN+rVV10": -0.78, "optB88-vdW": -0.8, "BEEF-vdW": -0.61}, "work_function_of_the_clean_slab_eV": {"rev-vdW-DF2": 4.77, "r²SCAN+rVV10": 4.53, "optB88-vdW": 4.77, "BEEF-vdW": 4.65}, "thickness_Å": 5.1, "each_molecule's_bonds_to_the_face_Å": ["O–Ag 2.22, O–Ag 2.29, O–Ag 2.53"], "packings_relaxed_with_the_potential": 192, "DFT's_other_packings_above_it_eV_per_molecule": [0.02, 0.06]}, {"molecules_per_nm²": 3.97, "area_per_molecule_Å²": 25.2, "molecules_in_the_cell": 2, "k_points": "4×9", "energy_of_the_equation_per_molecule_eV": {"rev-vdW-DF2": -1.24, "r²SCAN+rVV10": -1.52, "optB88-vdW": -1.44, "BEEF-vdW": -0.87}, "energy_per_area_in_rev-vdW-DF2_eV_per_nm²": -4.9, "change_of_work_function_eV": {"rev-vdW-DF2": -0.65, "r²SCAN+rVV10": -0.59, "optB88-vdW": -0.62, "BEEF-vdW": -0.43}, "work_function_of_the_clean_slab_eV": {"rev-vdW-DF2": 4.79, "r²SCAN+rVV10": 4.55, "optB88-vdW": 4.81, "BEEF-vdW": 4.67}, "thickness_Å": 5.1, "each_molecule's_bonds_to_the_face_Å": ["O–Ag 2.27, O–Ag 2.36, O–Ag 2.41", "O–Ag 2.35, O–Ag 2.40"], "packings_relaxed_with_the_potential": 240, "DFT's_other_packings_above_it_eV_per_molecule": [0.0, 0.01, 0.09]}, {"molecules_per_nm²": 3.47, "area_per_molecule_Å²": 28.8, "molecules_in_the_cell": 1, "k_points": "7×8", "energy_of_the_equation_per_molecule_eV": {"rev-vdW-DF2": -1.18, "r²SCAN+rVV10": -1.46, "optB88-vdW": -1.38, "BEEF-vdW": -0.81}, "energy_per_area_in_rev-vdW-DF2_eV_per_nm²": -4.1, "change_of_work_function_eV": {"rev-vdW-DF2": -0.53, "r²SCAN+rVV10": -0.49, "optB88-vdW": -0.47, "BEEF-vdW": -0.34}, "work_function_of_the_clean_slab_eV": {"rev-vdW-DF2": 4.8, "r²SCAN+rVV10": 4.56, "optB88-vdW": 4.82, "BEEF-vdW": 4.68}, "thickness_Å": 4.4, "each_molecule's_bonds_to_the_face_Å": ["O–Ag 2.34, O–Ag 2.36, O–Ag 2.47"], "packings_relaxed_with_the_potential": 213, "DFT's_other_packings_above_it_eV_per_molecule": [0.0, 0.05]}], "between_the_densities": {"molecules_per_nm²_with_the_lowest_energy_per_molecule": {"rev-vdW-DF2": 3.97, "r²SCAN+rVV10": 3.97, "optB88-vdW": 3.97, "BEEF-vdW": 3.97}, "one_density_is_within_0.05_eV_of_the_lowest_in_every_method": true, "energy_of_each_added_molecule_eV": {"from 3.47 to 3.97 per nm²": {"rev-vdW-DF2": -1.7, "r²SCAN+rVV10": -1.9, "optB88-vdW": -1.9, "BEEF-vdW": -1.3}, "from 3.97 to 4.63 per nm²": {"rev-vdW-DF2": -0.5, "r²SCAN+rVV10": -0.9, "optB88-vdW": -0.8, "BEEF-vdW": 0.4}}, "note": "An added molecule's energy is a small difference between two layers, which magnifies their errors several times."}, "structure_of_one_layer": {"molecules_per_nm²": 4.63, "cell_Å": [[-4.324, 2.496, 0.0], [0.0, -4.993, 0.0], [0.0, 0.0, 30.0]], "atoms_Å": ["Ag -1.44 -0.83 1.00 held", "Ag 0.00 -1.66 3.35 held", "Ag -2.88 -0.00 5.74", "Ag -1.45 -0.83 8.08", "Ag -2.88 1.66 1.00 held", "Ag -1.44 0.83 3.35 held", "Ag -0.00 0.00 5.73", "Ag -2.87 1.66 8.04", "Ag 0.00 -3.33 1.00 held", "Ag -2.88 -1.66 3.35 held", "Ag -1.44 -2.49 5.74", "Ag -0.01 -3.31 8.08", "O -3.09 -3.42 10.25", "P -4.29 -2.70 10.86", "O -5.67 -3.10 10.36", "O -4.10 -1.10 10.58", "C -4.21 -2.90 12.65", "C -2.89 -2.39 13.24", "H -3.14 -0.81 10.63", "H -4.34 -3.98 12.84", "H -5.08 -2.38 13.09", "H -2.03 -2.85 12.73", "H -2.82 -2.62 14.32", "H -2.80 -1.30 13.12"]}, "run_times": ["rev-vdW-DF2 relaxation of a molecule in VASP, with the learned potential PET-MAD-S choosing the steps, 4 runs (13 atoms): 267 to 463 s each on 32 vCPUs (AMD EPYC, Intel Xeon).", "single points of a molecule in VASP, in rev-vdW-DF2, optB88-vdW, BEEF-vdW (13 atoms): 203 s on 32 vCPUs (Intel Xeon).", "single points of a molecule in VASP, in r²SCAN+rVV10 (13 atoms): 279 s on 32 vCPUs (AMD EPYC).", "rev-vdW-DF2 relaxation of a molecule in VASP, with the learned potential PET-MAD-S choosing the steps (2 atoms): 160 s on 8 vCPUs (AMD EPYC).", "single points of a molecule in VASP, in rev-vdW-DF2, optB88-vdW, BEEF-vdW (2 atoms): 206 s on 8 vCPUs (AMD EPYC).", "single points of a molecule in VASP, in r²SCAN+rVV10 (2 atoms): 183 s on 8 vCPUs (AMD EPYC).", "search over packings with the learned potential PET-MAD-S and D3, 10 runs (24 to 28 atoms): 135 to 357 s each on 16 vCPUs (AMD EPYC, Intel Xeon).", "rev-vdW-DF2 relaxation in VASP, with the learned potential PET-MAD-S choosing the steps, 12 runs (12 to 28 atoms): 286 to 1,407 s each on 16 vCPUs (AMD EPYC, Intel Xeon).", "single points in VASP, in rev-vdW-DF2, optB88-vdW, BEEF-vdW, 5 runs (12 to 28 atoms): 796 to 2,372 s each on 16 vCPUs (AMD EPYC).", "single points in VASP, in r²SCAN+rVV10, 6 runs (12 to 52 atoms): 988 to 3,602 s each on 32 vCPUs (AMD EPYC).", "single points in VASP, in rev-vdW-DF2, with spin, 2 runs (24 to 28 atoms): 299 to 363 s each on 16 vCPUs (AMD EPYC, Intel Xeon).", "search over packings with the learned potential PET-MAD-S and D3, 5 runs (52 atoms): 248 to 405 s each on 32 vCPUs (AMD EPYC, Intel Xeon).", "rev-vdW-DF2 relaxation in VASP, with the learned potential PET-MAD-S choosing the steps, 4 runs (52 atoms): 609 to 1,663 s each on 32 vCPUs (AMD EPYC, Intel Xeon).", "single points in VASP, in rev-vdW-DF2, optB88-vdW, BEEF-vdW (52 atoms): 1,618 s on 32 vCPUs (Intel Xeon).", "single points in VASP, in rev-vdW-DF2, with spin (52 atoms): 550 s on 32 vCPUs (AMD EPYC)."]}